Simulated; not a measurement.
{"material": "Im-3m Ta(110) on P4/nmm NdSF(001)", "family": "metals on semiconductors and insulators", "design": {"substrate": "NdSF", "film": "Ta", "fit": 1}, "method": "One abrupt interface between two stoichiometric slabs in vacuum, at 0 K, with the film strained to the substrate. Indices are on the axes of each space group's standard setting. Each crystal was relaxed beforehand in r²SCAN+rVV10 in VASP. The learned potential PET-MAD ranked its faces and endings, and with D3 chose the arrangement, and but for magnetic metals and some other magnets set the film's thinning and inner displacements and each slab's far face, which DFT holds as they are. r²SCAN+rVV10 in our DFT code (PAW, 480 eV, dipole correction) relaxed up to 6 Å on each side of the interface, and the same atoms of each slab alone, for up to three pairs of endings. The values are those of the pair with the highest work of separation less the cost of its two cuts, which is the potential's less what the bare slabs gain in DFT. Band edges are those of the unstrained bulk crystals in HSE06, plus any spin–orbit shift from r²SCAN in VASP, lined up by the atoms' potentials in each slab's middle, and followed to the interface along any field there.", "check_against_measurements": {"summary": "The barriers were compared with published measurements on 249 pairs, whatever face was measured and with a pair's two barriers related by its measured gap, and were 0.45 eV off for electrons and 0.53 for holes (root mean square), with the largest misses on wide gaps. Their differences between two substrates under one metal beat predicting none, though for electrons only narrowly without the gaps of over 5 eV, but those between two metals on one substrate didn't: they were 0.44 eV off against 0.38, though 70% of those measured at 0.2 eV or more had the right sign. The works were compared with those of 62 pairs, mostly from liquid drops on ceramics or glass and then raised by 28% (the median by which the solid metals' calculated surface energies exceed their liquids' measured surface tensions), and were 0.76 J/m² too high on average, most of all on nitrides, SiC and diamond, and their differences were worse than predicting none (1.04 against 0.54 J/m²). The dipole is unchecked. Where two metals' barriers were calculated to differ by 0.65 eV or more, the measured difference was typically a third of that, so a ranking of metals is the calculation's, and may not hold in real contacts. The 25 electron barriers that were calculated at 0.6 eV or less, with 1.5 eV or more for holes, were 0.5 eV too low on average. About a fifth of the library was added after this comparison: most of its magnets, ordered alloys and semimetals, every crystal of over 24 atoms, and those with Pr, Nd or a noble gas. Eleven electron barriers with those metals, seven of them Cr's, were then 0.77 eV off, or 0.43 without Cr on BN, which was 2.2 eV too low. Three more were stopped unfinished.", "properties": {"electron barrier": {"bar": "missed, with an error in a change of substrate of 0.63 eV, against a bar of 0.40 and 1.31 for predicting no change", "least_change_taken_as_resolved": "0.65 eV"}, "hole barrier": {"bar": "missed, with an error in a change of substrate of 0.80 eV, against a bar of 0.40 and 1.71 for predicting no change", "least_change_taken_as_resolved": "0.8 eV"}}, "failed": {"a barrier's change between two metals on one substrate": "an error of 0.44 eV, against a bar of 0.40 and 0.38 for predicting no change", "work of separation": "an error in a change of 1.04 J/m², against a bar of 0.45 and 0.54 for predicting no change"}}, "known_limit": "Against measurements of liquid metals on crystals with a gap, this method's works of separation did worse than predicting no change. They are those of ideal, clean faces, and can be many times the measured ones, above all on diamond, SiC and nitrides.", "warnings": ["The 4f electrons of Nd are held in the core, as for a trivalent atom, by pslibrary's PAW files with an added f projector that was set by agreement with VASP.", "In real NdSF, 4f levels can lie inside this gap, which may then be narrower, and neither code has them.", "Nothing tests how far the two crystals would react in time, or whether this interface could be grown. Other faces, endings or oxygen contents can give very different values."], "caution": "Some of these results are doubtful; see the notes after them.", "substrate": {"formula": "NdSF", "space_group": "P4/nmm", "lattice_lengths_A": [3.932, 3.932, 6.899], "face": "(001)", "cells_in_the_ending": 1, "outer_planes_before_relaxing": "S, Nd at 0.9 Å, F₂ at 2.4 Å", "on_the_relaxed_bare_face": "each element's outermost atom lies at a depth of 0.0 Å for S, 0.9 Å for Nd and 2.5 Å for F", "hse06_gap_eV": 2.05, "r2scan_rvv10_gap_without_spin_orbit_coupling_eV": 1.61, "spin_orbit_coupling_included": true, "bare_ionisation_energy_eV": 6.93, "bare_electron_affinity_eV": 4.88}, "film": {"formula": "Ta", "space_group": "Im-3m", "lattice_lengths_A": [3.294, 3.294, 3.294], "face": "(110)", "cells_in_the_ending": 1, "outer_planes_before_relaxing": "Ta, Ta at 2.3 Å", "note": "The lattice lengths are the unstrained crystal's, and the bare levels the strained film's.", "bare_work_function_eV": 4.91}, "fit": "6 cells of Ta(110) on 3 of NdSF(001), with [1-1-1] along [110], in 46.4 Å² and 84 atoms; the film is strained by +3.4% and −2.5% in the plane and −0.5% along its normal", "values": {"electron_barrier_eV": -0.28, "hole_barrier_eV": 2.34, "work_of_separation_J_per_m2": 2.46, "shortest_distance_across_A": 2.5, "interface_dipole_eV": 0.32}, "standard_errors": {"electron_barrier_eV": 0.28, "hole_barrier_eV": 0.28, "interface_dipole_eV": 0.28}, "definitions": {"electron_barrier_eV": "The substrate's conduction edge less the Fermi level.", "hole_barrier_eV": "The Fermi level less the substrate's valence edge.", "work_of_separation_J_per_m2": "The energy to part the interface into two relaxed slabs, with the film still strained.", "shortest_distance_across_A": "The shortest distance between an atom of the substrate and one of the film.", "interface_dipole_eV": "How far joining raises the film's levels against the substrate's, from where a common vacuum level puts them.", "standard_errors": "Rough allowances for tied endings, a field in a slab, charge in r²SCAN's bands or a semimetal's gap on the k-mesh. They aren't statistical, and leave out the method's own error."}, "search": ["the learned potential PET-MAD, with D3's dispersion, relaxed 32 placings, and has a work of separation of 2.47 J/m² for this one", "NdSF ends, before relaxing and in one cell of its face, in S, Nd at 0.9 Å, F₂ at 2.4 Å", "the potential has no spin, and was given La in place of Nd"], "other_endings": [], "bonding": "shortest distance across 2.50 Å (Ta–S, the film's atom first); contacts within 1.17 times their covalent radii and 0.7 Å of both atoms' shortest: Ta–S 21.6 per nm² at 2.50–2.86 Å", "structure": {"cell_A": [[3.932, 3.932, 0.0], [-7.864, 3.932, 0.0], [0.0, 0.0, 44.8]], "symbols": "S Nd F F Nd S S Nd F F Nd S S Nd F F Nd S S Nd F F Nd S S Nd F F Nd S S Nd F F Nd S S Nd F F Nd S S Nd F F Nd S S Nd F F Nd S Ta Ta Ta Ta Ta Ta Ta Ta Ta Ta Ta Ta Ta Ta Ta Ta Ta Ta Ta Ta Ta Ta Ta Ta Ta Ta Ta Ta Ta Ta", "substrate_atoms": 54, "positions_from_the_learned_potential_A": [[-1.96, 3.93, 7.19], [-3.93, 5.89, 8.14], [-3.93, 3.93, 9.8], [-1.96, 5.89, 9.8], [-1.97, 3.93, 11.44], [-3.93, 5.9, 12.33], [-1.97, 3.93, 14.39], [-3.93, 5.9, 15.24], [-3.93, 3.93, 16.81], [-1.97, 5.9, 16.81], [-1.97, 3.93, 18.38], [-3.93, 5.9, 19.23], [-1.97, 3.93, 21.29], [-3.94, 5.89, 22.12], [-3.93, 3.93, 23.88], [-1.96, 5.9, 23.85], [-1.93, 3.98, 25.43], [-4.11, 5.9, 26.54], [-5.89, 3.93, 7.19], [0.01, 1.96, 8.14], [-3.93, 7.86, 9.8], [-5.89, 5.89, 9.8], [-5.9, 3.93, 11.44], [0.0, 1.97, 12.33], [-5.9, 3.93, 14.39], [0.0, 1.97, 15.24], [0.0, 0.0, 16.81], [-5.9, 5.9, 16.81], [-5.9, 3.93, 18.38], [0.0, 1.97, 19.23], [-5.9, 3.93, 21.29], [0.0, 1.96, 22.12], [-3.93, 7.85, 23.85], [1.94, 1.94, 23.86], [-5.93, 3.88, 25.43], [0.0, 1.97, 26.62], [1.97, 3.93, 7.19], [0.01, 5.89, 8.14], [0.01, 3.93, 9.8], [-1.96, 1.96, 9.8], [1.97, 3.93, 11.44], [-3.93, 1.97, 12.33], [1.97, 3.93, 14.39], [-3.93, 1.97, 15.24], [0.0, 3.93, 16.81], [-1.97, 1.97, 16.81], [1.97, 3.93, 18.38], [-3.93, 1.97, 19.23], [1.97, 3.93, 21.29], [-3.93, 1.97, 22.12], [0.01, 3.94, 23.85], [-1.93, 1.99, 23.86], [1.97, 3.93, 25.37], [-3.76, 1.96, 26.54], [0.33, 4.26, 37.61], [1.97, 3.93, 35.42], [0.33, 4.26, 33.07], [1.97, 3.93, 30.71], [0.25, 4.15, 28.45], [-1.64, 2.29, 37.61], [0.0, 1.96, 35.42], [-1.64, 2.29, 33.07], [0.0, 1.96, 30.73], [-1.77, 2.27, 28.42], [-4.26, 7.53, 37.61], [-2.62, 7.21, 35.42], [-4.26, 7.53, 33.07], [-6.57, 3.29, 30.76], [3.68, 3.71, 28.45], [-2.95, 4.91, 37.61], [-1.31, 4.59, 35.42], [-2.95, 4.91, 33.07], [-1.3, 4.57, 30.76], [-2.96, 4.95, 28.56], [-6.23, 5.57, 37.61], [-4.59, 5.24, 35.42], [-6.22, 5.57, 33.07], [-4.58, 5.25, 30.76], [-6.1, 5.59, 28.42], [-4.92, 2.95, 37.61], [-3.28, 2.62, 35.42], [-4.91, 2.94, 33.07], [-3.29, 2.61, 30.76], [-4.9, 2.91, 28.56]], "relaxed_positions_A": [[-1.96, 3.93, 7.19], [-3.93, 5.89, 8.14], [-3.93, 3.93, 9.8], [-1.96, 5.89, 9.8], [-1.97, 3.93, 11.44], [-3.93, 5.9, 12.33], [-1.97, 3.93, 14.39], [-3.93, 5.9, 15.24], [-3.93, 3.93, 16.81], [-1.97, 5.9, 16.81], [-1.97, 3.93, 18.38], [-3.93, 5.9, 19.23], [-1.97, 3.93, 21.29], [-3.94, 5.89, 22.1], [-3.93, 3.93, 23.79], [-1.97, 5.9, 23.78], [-1.9, 3.97, 25.26], [-4.17, 5.9, 26.34], [-5.89, 3.93, 7.19], [0.01, 1.96, 8.14], [-3.93, 7.86, 9.8], [-5.89, 5.89, 9.8], [-5.9, 3.93, 11.44], [0.0, 1.97, 12.33], [-5.9, 3.93, 14.39], [0.0, 1.97, 15.24], [0.0, 0.0, 16.81], [-5.9, 5.9, 16.81], [-5.9, 3.93, 18.38], [0.0, 1.97, 19.23], [-5.9, 3.93, 21.29], [0.0, 1.97, 22.08], [-3.94, 7.85, 23.74], [1.92, 1.95, 23.73], [-5.96, 3.89, 25.26], [0.0, 1.97, 26.42], [1.97, 3.93, 7.19], [0.01, 5.89, 8.14], [0.01, 3.93, 9.8], [-1.96, 1.96, 9.8], [1.97, 3.93, 11.44], [-3.93, 1.97, 12.33], [1.97, 3.93, 14.39], [-3.93, 1.97, 15.24], [0.0, 3.93, 16.81], [-1.97, 1.97, 16.81], [1.97, 3.93, 18.38], [-3.93, 1.97, 19.23], [1.97, 3.93, 21.29], [-3.92, 1.98, 22.1], [0.01, 3.95, 23.74], [-1.92, 1.98, 23.73], [1.97, 3.93, 25.22], [-3.69, 1.97, 26.34], [0.33, 4.26, 37.41], [1.97, 3.93, 35.22], [0.33, 4.26, 32.87], [1.97, 3.93, 30.51], [0.27, 4.17, 28.22], [-1.64, 2.3, 37.41], [0.0, 1.97, 35.22], [-1.64, 2.29, 32.87], [-0.0, 1.96, 30.57], [-1.74, 2.27, 28.24], [-4.26, 7.54, 37.41], [-2.62, 7.21, 35.22], [-4.26, 7.54, 32.87], [-6.56, 3.3, 30.56], [3.66, 3.7, 28.22], [-2.95, 4.92, 37.41], [-1.31, 4.59, 35.22], [-2.95, 4.91, 32.87], [-1.3, 4.56, 30.56], [-2.94, 4.94, 28.29], [-6.23, 5.57, 37.41], [-4.59, 5.24, 35.22], [-6.23, 5.57, 32.87], [-4.57, 5.24, 30.56], [-6.12, 5.59, 28.24], [-4.92, 2.95, 37.41], [-3.28, 2.62, 35.22], [-4.92, 2.95, 32.87], [-3.29, 2.63, 30.56], [-4.93, 2.92, 28.29]], "largest_force_eV_per_A": 0.029}, "notes_on_the_results": {"warnings": ["The Fermi level has reached r²SCAN's own conduction band, whose carriers hold it back, so the barriers are less sure. The edges are read just behind the relaxed atoms.", "A negative barrier's size isn't reliable, since the edges were corrected after the charge had settled, and the k-mesh misses the band's extremum. It means that there is little or no barrier, and that the other is about the gap."]}, "run_times": ["structure search with the learned potential PET-MAD and D3 (84 atoms): 117 s on 16 vCPUs (AMD EPYC).", "r²SCAN+rVV10 potentials and edges of a bulk crystal in our DFT code (6 atoms): 4 s on 16 vCPUs (AMD EPYC).", "HSE06 band edges of a bulk crystal in our DFT code (6 atoms): 16 s on 16 vCPUs (AMD EPYC).", "r²SCAN+rVV10 relaxation of a slab in our DFT code, 3 runs (30 to 84 atoms): 30 to 408 s each on 16 vCPUs (AMD EPYC, Intel Xeon).", "r²SCAN+rVV10 single point of a slab in our DFT code, 3 runs (30 to 84 atoms): 35 to 176 s each on 16 vCPUs (AMD EPYC, Intel Xeon)."]}